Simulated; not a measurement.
{"formula": "HoP3O9", "space_group": "Cc", "property": "effective masses", "method": {"name": "r²SCAN without spin–orbit coupling or phonons, as the bare bands' conductivity masses, averaged over each edge's carriers at 300 K", "program": "Our DFT code and BoltzTraP2 26.3.1"}, "notes": ["A carrier's mass is the harmonic mean over directions.", "The distance to the next band is the least at one k-point, among the states within 0.1 eV of the edge.", "Real 4f levels, which are left out, can lie within the gap, and then take the place of a band edge.", "Coordinates of k are in the reciprocal axes of the conventional cell.", "The remaining notes are on the crystal's structure and ground state.", "Ho is calculated as trivalent, with its 4f electrons held in the core, so their moment and levels are left out. Its PAW file is pslibrary's, regenerated with an added f projector that was set by agreement with VASP.", "The gap in r²SCAN is usually too narrow, but the 4f levels that are left out, above all Pr's and Tb's, can really lie inside a wide gap, and make the real one narrower still."], "caution": "Some of these results are doubtful; see the notes after them.", "structure": {"cell": {"a": 14.166, "b": 6.722, "c": 10.048, "beta": 127.6}, "sites": [["Ho", "4a", 0, 0.2332, 0], ["P", "4a", 0.1513, 0.4119, 0.8345], ["P", "4a", 0.2574, 0.0808, 0.7736], ["P", "4a", 0.3478, 0.3949, 0.6632], ["O", "4a", 0.0665, 0.3193, 0.8571], ["O", "4a", 0.1023, 0.4887, 0.1719], ["O", "4a", 0.136, 0.0112, 0.631], ["O", "4a", 0.2289, 0.4283, 0.4782], ["O", "4a", 0.2498, 0.2518, 0.8772], ["O", "4a", 0.3187, 0.1845, 0.7014], ["O", "4a", 0.344, 0.0683, 0.3974], ["O", "4a", 0.3612, 0.4526, 0.2813], ["O", "4a", 0.4499, 0.3696, 0.6586]], "relaxed_in": "r²SCAN", "starting_structure": "a guess, made by putting other elements into another crystal's structure, and relaxing or resizing it with learned potentials"}, "values": {"electron_mass_mₑ": 0.55, "electron_density_of_states_mass_mₑ": 0.55, "effective_density_of_conduction_states_at_300_K_per_cm3": 1e+19, "conduction_bottom_at": "Γ", "distance_to_the_next_conduction_band_eV": 0.96, "hole_mass_mₑ": 7.7, "hole_masses_by_direction_mₑ": {"at 7° from c": 4.6, "at 7° from the normal to the bc plane": 8.1, "along b": 21}, "hole_density_of_states_mass_mₑ": 10, "effective_density_of_valence_states_at_300_K_per_cm3": 8.2e+20, "valence_top_at": "near k = (0.51, 0, −0.67)", "distance_to_the_next_valence_band_eV": 0.0}, "ground_state": {"method": "r²SCAN", "program": "our DFT code", "energy_above_hull_meV_per_atom": 0, "magnetic_order_without_4f_moments": "none"}, "notes_on_the_results": {"on_the_method": {"known_error": "We have no test on bands as narrow as its holes', whose masses depend strongly on the functional, and whose real carriers often hop as small polarons."}}, "run_times": {"this_property": ["Our DFT code, r²SCAN single point with band energies, 6 runs (26 atoms, 30 k-points): from 23 s (bands at 40 k-points) to 2.3 min (bands at 284 k-points) on 16 vCPUs (Intel Xeon), summing to 7.8 min.", "Our DFT code, r²SCAN single point with band energies (26 atoms, 30 k-points, bands at 1 k-point): 43 s on 4 vCPUs (Intel Xeon).", "BoltzTraP2, band interpolation and Boltzmann transport (26 atoms, 8 bands, 589 irreducible k-points): 21 s on 4 vCPUs (Intel Xeon).", "Together these used 2.2 vCPU-hours."]}}